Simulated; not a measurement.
{"property": "wetting of a surface by a metal: the energies of its first pseudomorphic layers", "metal": "Zr", "substrate": "monolayer MoS₂", "series": ["Whole layers on monolayer MoS₂, by the metal", "Whole layers of Zr, by the substrate"], "slab": "It's one free-standing layer. Its cell has 3 atoms.", "method": "Plane-wave PAW DFT, with a dipole correction, a 15×15 k-mesh and 0.15 eV of Gaussian smearing, from which the energies are extrapolated to none. r²SCAN+rVV10 (cutoff 450 eV) chose the structures. PBEsol (420 eV) and rev-vdW-DF2 (420 eV) relaxed those again wherever they give a value, with no wider search. Each of these has its own lattice constant. In the DFT code each final energy had a search for lower electronic states with collinear spins, which doesn't try every magnetic order. There is no spin–orbit, zero-point or thermal term, and no vibrations were calculated. The free atom is in each method's lowest state, which needn't be the real atom's.", "search": "Each layer has one atom in the face's smallest cell. It was relaxed from several symmetric places on each of the lowest stacks so far. Each method then relaxed the best again from a shifted start with no symmetry, while the other places may be saddles. Structures in which the metal tears the sheet weren't searched for, and can lie lower. The face's smallest cell allows nothing with a longer period, such as a slightly denser or looser layer, a dislocation, a ripple, or an alloy or antiferromagnetic order within a layer, any of which could lie lower. The clean face is unreconstructed too, which favours wetting where the real one reconstructs.", "definitions": "A layer's energy is the best stack's with it less the best without it, for each atom, over the unstrained bulk metal. If the first is negative, a whole layer is lower than large islands on this bare surface, so the metal wets it in equilibrium. If it's positive, this pseudomorphic layer alone doesn't wet.", "known_errors": "This method missed our own mark against measurements. In r²SCAN+rVV10 the first layer's sign gave the observed growth in 29 of 35 pairs, and wrongly said 'wets' in 1 and 'does not wet' in 5, while guessing that metals alone are wetted gets 29. Most of the latter misses are cobalt's. Real growth needn't be in equilibrium, and no nitride or carbide was among those pairs. On twelve of their own faces, metals' layers, which should be zero, were within 0.04 eV of it (about 1% of their cohesive energies). The smallest cell can hold a layer that isn't stable. ", "layers'_energies_over_the_bulk_metal_eV": {"layer 1": {"r²SCAN+rVV10": 0.7, "PBEsol": 0.72, "rev-vdW-DF2": 0.76}, "layer 2": {"r²SCAN+rVV10": -0.13, "PBEsol": -0.17, "rev-vdW-DF2": -0.2}, "layer 3": {"r²SCAN+rVV10": 0.08, "PBEsol": 0.01, "rev-vdW-DF2": 0.02}}, "agreement_on_the_sign": {"layer 1": "all 3 methods agree", "layer 2": "all 3 methods agree", "layer 3": "too close to tell, as a value is within 0.04 eV of zero"}, "first_layer's_change_of_the_surface_energy_J_per_m2": {"r²SCAN+rVV10": 1.29, "PBEsol": 1.35, "rev-vdW-DF2": 1.4}, "first_layer's_binding_against_free_atoms_eV": {"r²SCAN+rVV10": 5.25, "PBEsol": 6.07, "rev-vdW-DF2": 5.59}, "free_atom's_unpaired_electrons": {"r²SCAN+rVV10": 4.0, "PBEsol": 4.0, "rev-vdW-DF2": 2.0}, "bulk_metal_cohesive_energy_eV": {"r²SCAN+rVV10": 5.96, "PBEsol": 6.79, "rev-vdW-DF2": 6.35}, "in_r²SCAN+rVV10": {"surface_cell_ang": [[3.172, 0.0], [1.586, 2.747]], "bulk_metal": "hcp, with a = 3.234 Å and c = 5.139 Å", "principal_strains_of_the_layers_percent": {"against its own hcp (0001)": [-1.9, -1.9]}, "clean_slab": {"highest_filled_and_lowest_empty_level_on_the_mesh_from_the_vacuum_eV": [-6.16, -4.39]}, "with 1 layer": {"neighbours_beneath_from_the_first_layer_up": ["3 S at 2.52 Å, and straight above Mo at a depth of 3.43 Å"], "top_layer's_other_places_over_this_one_eV": {"1 S at 2.58 Å, and straight above S at a depth of 2.58 Å": 0.49, "3 S at 2.64 Å": 0.6}, "bader_charges_from_the_first_layer_up_e": [0.71], "Hirshfeld_moments_from_the_first_layer_up_muB": [0.91], "top_layer's_d_band_centre_within_-10_to_8_eV_of_the_Fermi_level_eV": 1.24, "work_function_eV": 4.04, "atoms_ang": ["S 1.586 0.916 1.974", "Mo 0.000 0.000 3.504", "S 1.586 0.916 5.202", "Zr 4.759 2.747 6.936"]}, "with 2 layers": {"neighbours_beneath_from_the_first_layer_up": ["3 S at 2.59 Å, and straight above Mo at a depth of 3.51 Å", "3 Zr at 3.11 Å, and straight above S at a depth of 4.33 Å"], "Hirshfeld_moments_from_the_first_layer_up_muB": [-0.05, 1.06], "top_layer's_d_band_centre_within_-10_to_8_eV_of_the_Fermi_level_eV": 1.48, "work_function_eV": 4.12, "atoms_ang": ["S 1.586 0.916 1.946", "Mo 0.000 0.000 3.480", "S 1.586 0.916 5.169", "Zr 4.759 2.747 6.995", "Zr 6.345 3.663 9.502"]}, "with 3 layers": {"neighbours_beneath_from_the_first_layer_up": ["3 S at 2.58 Å, and straight above Mo at a depth of 3.50 Å", "3 Zr at 3.21 Å, and straight above S at a depth of 4.45 Å", "3 Zr at 3.09 Å"], "Hirshfeld_moments_from_the_first_layer_up_muB": [-0.01, -0.07, 0.83], "top_layer's_d_band_centre_within_-10_to_8_eV_of_the_Fermi_level_eV": 1.46, "work_function_eV": 4.15, "atoms_ang": ["S 1.586 0.916 1.920", "Mo 0.000 0.000 3.453", "S 1.586 0.916 5.141", "Zr 4.759 2.747 6.955", "Zr 6.345 3.663 9.587", "Zr 7.931 4.579 12.080"]}}, "run_times": ["r²SCAN+rVV10 scan of a sheet's lattice constant in the DFT code (3 atoms): 13 s on 8 vCPUs (AMD EPYC).", "r²SCAN+rVV10 relaxation of a clean slab (3 atoms): 16 s on 16 vCPUs (AMD EPYC).", "r²SCAN+rVV10 relaxation of whole layers, with the search for lower states, in the DFT code, 31 runs (4 to 6 atoms): 69 to 350 s each on 8 vCPUs (AMD EPYC, Intel Xeon).", "r²SCAN+rVV10 relaxation of whole layers from a shifted start, with no symmetry, in the DFT code, 3 runs (4 to 6 atoms): 28 to 75 s each on 8 vCPUs (AMD EPYC).", "PBEsol scan of a sheet's lattice constant in the DFT code (3 atoms): 12 s on 8 vCPUs (AMD EPYC).", "PBEsol relaxation of a clean slab (3 atoms): 4 s on 16 vCPUs (AMD EPYC).", "PBEsol relaxation of whole layers, with the search for lower states, in the DFT code, 3 runs (4 to 6 atoms): 31 to 56 s each on 8 vCPUs (AMD EPYC).", "PBEsol relaxation of whole layers from a shifted start, with no symmetry, in the DFT code, 3 runs (4 to 6 atoms): 16 to 27 s each on 8 vCPUs (AMD EPYC).", "rev-vdW-DF2 scan of a sheet's lattice constant in the DFT code (3 atoms): 16 s on 8 vCPUs (AMD EPYC).", "rev-vdW-DF2 relaxation of a clean slab (3 atoms): 4 s on 16 vCPUs (AMD EPYC).", "rev-vdW-DF2 relaxation of whole layers, with the search for lower states, in the DFT code, 3 runs (4 to 6 atoms): 39 to 67 s each on 8 vCPUs (AMD EPYC).", "rev-vdW-DF2 relaxation of whole layers from a shifted start, with no symmetry, in the DFT code, 3 runs (4 to 6 atoms): 19 to 39 s each on 8 vCPUs (AMD EPYC, Intel Xeon).", "r²SCAN+rVV10 single point of a clean slab, with the search for lower states, in the DFT code (3 atoms): 15 s on 16 vCPUs (AMD EPYC).", "r²SCAN+rVV10 states of a free atom in the DFT code (1 atoms): 291 s on 8 vCPUs (AMD EPYC).", "r²SCAN+rVV10 relaxation of a bulk metal in the DFT code (2 atoms): 15 s on 8 vCPUs (AMD EPYC).", "PBEsol single point of a clean slab, with the search for lower states, in the DFT code (3 atoms): 12 s on 16 vCPUs (AMD EPYC).", "PBEsol states of a free atom in the DFT code (1 atoms): 100 s on 8 vCPUs (AMD EPYC).", "PBEsol relaxation of a bulk metal in the DFT code (2 atoms): 10 s on 8 vCPUs (AMD EPYC).", "rev-vdW-DF2 single point of a clean slab, with the search for lower states, in the DFT code (3 atoms): 10 s on 16 vCPUs (AMD EPYC).", "rev-vdW-DF2 states of a free atom in the DFT code (1 atoms): 60 s on 8 vCPUs (AMD EPYC).", "rev-vdW-DF2 relaxation of a bulk metal in the DFT code (2 atoms): 14 s on 8 vCPUs (AMD EPYC)."]}